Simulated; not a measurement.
{"property": "how strain changes a point defect's energies", "host": "α-Al2O3", "formula": "Al2O3", "defect": "Bi on a site of Al", "symbol": "Bi_Al", "method": "Plane-wave PAW DFT, in a supercell of 190 sites with one k-point away from Γ, Gaussian smearing of 0.01 eV and no symmetry, at 0 K and without vibrations, dispersion or spin–orbit coupling. Each charge starts from its own lowest site, structure and spin, which a search of many sites, rebonded shapes and random moves had found in r²SCAN and HSE06, without strain. HSE06 relaxed the atoms to 0.005 eV/Å without strain, and to 0.01 at each strain of the series. DD-r²SCAN and r²SCAN each moved the atoms again, without strain. Each method has its own lattice and elastic constants, and its cutoff's middle is 510 eV in HSE06, 570 eV in DD-r²SCAN and 570 eV in r²SCAN. DD-r²SCAN is a dielectric-dependent global hybrid on r²SCAN, whose 32.2% of exact exchange is the inverse of r²SCAN's optical permittivity. G₀W₀ gives only the slope of the host's gap, on r²SCAN's orbitals and lattice and among 4×4×4 k-points. Each relaxed cell was searched for lower electronic states, with an open shell's net spin held. A strained one starts from the unstrained structure and magnetic order, so another form may come lower under strain. Dipoles come from the stress less the perfect supercell's, averaged over the defect's own symmetry. Charged formation energies have Kumagai and Oba's correction, with r²SCAN's static permittivity and its slope in the strain. Their dipoles take the band edge's own slope, in place of the program's estimated offset.", "known_error": "Against measurements, and as a share of their mean size, HSE06 missed the volumes of 12 dopants in Si, Ge, GaAs and diamond by 20% on average, the pressure shifts of 16 levels in Si, Ge, GaAs and InP by 19%, and the traceless dipoles of 6 defects in Si and diamond by 26%, with every clear sign right. Most of those levels' shifts are largely the band's own. No other host was checked, and so no oxide or nitride.", "definitions": "Strain and stress are positive in tension. The conventional cell's a lies along x and its b in the plane of x and y, and tensors are listed as xx, yy, zz, yz, xz and xy. The elastic dipole is minus the formation energy's slope in the strain, with the atoms' chemical potentials fixed. The relaxation volume is that energy's slope in the pressure, where 1 Å³ is 6.24 meV/GPa. It's the crystal's change of volume at a fixed number of sites. An atom's listed neighbours are only its nearest, and may leave out bonds that are over about a tenth longer. A charged defect's values depend on where its electrons go, and have the Fermi level tied to the valence band's top unless they name the conduction band. Where a strain splits either edge, dipoles and slopes take its mean, while the series takes the highest valence state and the lowest conduction one. Under biaxial strain the crystal is a film on the named plane with a free face, and under uniaxial stress a bar along the named direction with free sides, both by linear elasticity. The values hold only for the printed form and its copies under the host's symmetry. Any form on an unlike site or along an unlike bond wasn't strained, though it can lie close in energy and have slopes of the other sign.", "notes": ["By the search it can also take the charge -2 and -1, at which it wasn't strained.", "All the methods share a supercell and k-point that needn't have the host's symmetry. Where an unpaired electron has nearly equal orbitals to choose from, that can pick one or turn the dipole."], "host_crystal": {"space_group": "R-3c", "a_b_c_Å": {"HSE06": [4.753, 4.753, 12.98], "DD-r²SCAN": [4.719, 4.719, 12.89], "r²SCAN": [4.759, 4.759, 12.996]}, "volume_per_atom_Å3": {"HSE06": 8.46, "DD-r²SCAN": 8.29, "r²SCAN": 8.5}, "bulk_modulus_GPa": {"HSE06": 258, "DD-r²SCAN": 277, "r²SCAN": 255}, "elastic_constants_in_HSE06_GPa": {"C11": 500, "C12": 166, "C13": 121, "C14": 21, "C24": -21, "C33": 503, "C44": 150, "C56": 21, "C66": 167}, "band_gap_eV": {"HSE06": 8.17, "DD-r²SCAN": 10.51, "r²SCAN": 7.15}, "gap_under_pressure_meV_per_GPa": {"HSE06": 51.3, "DD-r²SCAN": 50.2, "r²SCAN": 49.6, "G₀W₀": 56.8}, "dipole_to_add_per_unit_charge_for_the_conduction_band_in_HSE06_eV": [17.6, 17.6, 5.3, 0.0, 0.0, 0.0]}, "states": [{"charge": 2, "net_spin_μB": 0, "structure_in_HSE06": {"point_group_within_0.1_Å": "3", "in_words": "One Bi has 6 O at 1.99 to 2.09 Å and 1 Al at 2.88 Å, and lies on a site of Al, which in the perfect crystal has 6 neighbours at a mean 1.91 Å.", "nearest_atoms_Å": ["Bi 0.00 0.00 0.00", "O -0.83 1.62 0.80", "O -0.99 -1.53 0.80", "O 1.82 -0.09 0.80", "O 0.81 -1.28 -1.45", "O -1.51 -0.06 -1.45", "O 0.71 1.34 -1.45", "Al 0.00 0.00 -2.88"]}, "Bader_charges_and_volumes_in_HSE06": "Bi +2.75 e and 11.0 Å³; the perfect host's Al +2.59 e and 3.1 Å³; the perfect host's O -1.72 e and 12.0 Å³", "elastic_dipole_eV": {"HSE06": [17.1, 17.1, 30.1, 0.0, 0.0, 0.0], "DD-r²SCAN": [17.6, 17.6, 30.9, 0.0, 0.0, 0.0], "r²SCAN": [18.0, 18.0, 30.9, 0.0, 0.0, 0.0]}, "relaxation_volume_Å3": {"HSE06": 13.5, "DD-r²SCAN": 12.9, "r²SCAN": 14.2}, "relaxation_volume_with_the_Fermi_level_at_the_conduction_band_Å3": {"HSE06": 30.0, "DD-r²SCAN": 29.0, "r²SCAN": 30.1}, "slopes_of_the_formation_energy": {"meV_per_%_of_biaxial_strain": {"(0 0 1)": {"HSE06": -197, "DD-r²SCAN": -203, "r²SCAN": -215}}, "meV_per_%_of_strain_under_uniaxial_stress": {"[1 0 0]": {"HSE06": -69, "DD-r²SCAN": -72, "r²SCAN": -76}}}}, {"charge": 1, "net_spin_μB": 1, "structure_in_HSE06": {"point_group_within_0.04_Å": "3", "in_words": "One Bi has 6 O at 2.07 to 2.22 Å and 1 Al at 2.92 Å, and lies 0.23 Å from a site of Al, which in the perfect crystal has 6 neighbours at a mean 1.91 Å. The host's other largest moves are O by 0.32 Å, O by 0.32 Å and O by 0.32 Å. The largest moments, in μB, are 0.24 on Bi, 0.16 on O, 0.16 on O and 0.16 on O.", "nearest_atoms_Å": ["Bi 0.00 0.00 0.00", "O -0.90 1.75 0.64", "O -1.07 -1.65 0.64", "O 1.97 -0.10 0.64", "O 0.81 -1.29 -1.61", "O -1.52 -0.06 -1.61", "O 0.71 1.34 -1.61", "Al 0.00 0.00 -2.92"]}, "Bader_charges_and_volumes_in_HSE06": "Bi +2.32 e and 12.7 Å³", "elastic_dipole_eV": {"HSE06": [23.8, 23.8, 23.3, 0.0, 0.0, 0.0], "DD-r²SCAN": [25.0, 25.0, 23.5, 0.0, 0.0, 0.0], "r²SCAN": [24.4, 24.4, 23.8, 0.0, 0.0, 0.0]}, "relaxation_volume_Å3": {"HSE06": 14.7, "DD-r²SCAN": 14.2, "r²SCAN": 15.2}, "relaxation_volume_with_the_Fermi_level_at_the_conduction_band_Å3": {"HSE06": 22.9, "DD-r²SCAN": 22.2, "r²SCAN": 23.1}, "slopes_of_the_formation_energy": {"meV_per_%_of_biaxial_strain": {"(0 0 1)": {"HSE06": -364, "DD-r²SCAN": -387, "r²SCAN": -376}}, "meV_per_%_of_strain_under_uniaxial_stress": {"[1 0 0]": {"HSE06": -128, "DD-r²SCAN": -136, "r²SCAN": -133}}}}, {"charge": 0, "net_spin_μB": 0, "structure_in_HSE06": {"point_group_within_0.1_Å": "3", "in_words": "One Bi has 3 O at 2.14 Å and 3 O at 2.33 Å, and lies 0.36 Å from a site of Al, which in the perfect crystal has 6 neighbours at a mean 1.91 Å. The host's other largest moves are O by 0.43 Å, O by 0.43 Å and O by 0.43 Å.", "nearest_atoms_Å": ["Bi 0.00 0.00 0.00", "O -2.08 -0.11 0.51", "O 1.13 -1.74 0.51", "O 0.94 1.85 0.51", "O -0.72 1.35 -1.75", "O -0.81 -1.30 -1.75", "O 1.53 -0.06 -1.75"]}, "Bader_charges_and_volumes_in_HSE06": "Bi +2.03 e and 13.9 Å³", "elastic_dipole_eV": {"HSE06": [31.8, 31.8, 18.3, 0.0, 0.0, 0.0], "DD-r²SCAN": [33.8, 33.8, 18.7, 0.0, 0.0, 0.0], "r²SCAN": [32.0, 32.0, 18.5, 0.0, 0.0, 0.0]}, "relaxation_volume_Å3": {"HSE06": 16.8, "DD-r²SCAN": 16.4, "r²SCAN": 17.1}, "slopes_of_the_formation_energy": {"meV_per_%_of_biaxial_strain": {"(0 0 1)": {"HSE06": -548, "DD-r²SCAN": -585, "r²SCAN": -553}}, "meV_per_%_of_strain_under_uniaxial_stress": {"[1 0 0]": {"HSE06": -192, "DD-r²SCAN": -206, "r²SCAN": -195}}}}], "levels": [{"transition": "(+2/+1)", "above_the_valence_band_eV": {"HSE06": 2.54, "DD-r²SCAN": 3.67, "r²SCAN": 1.68}, "growth_of_its_distance_from_the_valence_band_meV_per_GPa": {"HSE06": 7, "DD-r²SCAN": 8, "r²SCAN": 6}, "growth_of_its_distance_from_the_conduction_band_meV_per_GPa": {"HSE06": 44, "DD-r²SCAN": 42, "r²SCAN": 43}}, {"transition": "(+1/0)", "above_the_valence_band_eV": {"HSE06": 2.79, "DD-r²SCAN": 3.92, "r²SCAN": 2.06}, "growth_of_its_distance_from_the_valence_band_meV_per_GPa": {"HSE06": 13, "DD-r²SCAN": 14, "r²SCAN": 12}, "growth_of_its_distance_from_the_conduction_band_meV_per_GPa": {"HSE06": 38, "DD-r²SCAN": 36, "r²SCAN": 38}}], "agreement_of_the_methods": "Each of the defect's volumes and slopes has 3 methods. Of the 15 that aren't close to zero, they agree on every sign, and their range is a median 7% of the largest size. They agree on the order of the charges' volumes. With r²SCAN in a supercell of 380 sites with its own shape and k-point, the relaxation volume of the charge +2 is 14.1 Å³ against 14.2, which differs by 1% of the host's volume per atom. Its dipole's components change by up to 0.1 eV and its principal values by 0.1, of at most 30.9. With r²SCAN in a supercell of 380 sites with its own shape and k-point, the relaxation volume of the charge +1 is 15.2 Å³ against 15.2, which differs by 0% of the host's volume per atom. Its dipole's components change by up to 0.0 eV and its principal values by 0.0, of at most 24.4. With r²SCAN in a supercell of 380 sites with its own shape and k-point, the relaxation volume of the charge 0 is 17.0 Å³ against 17.1, which differs by 1% of the host's volume per atom. Its dipole's components change by up to 0.1 eV and its principal values by 0.1, of at most 32.0.", "series_in_HSE06": {"hydrostatic_pressure": {"volume_change_%": [-1.5, 0.0, 1.5], "pressure_GPa": [3.99, 0.0, -3.74], "band_gap_eV": [8.369, 8.17, 7.973], "charge_+2": {"change_in_formation_energy_meV": [330, 0, -321], "the_same_at_the_conduction_band_meV": [728, 0, -715], "mean_distance_from_Bi_to_its_6_nearest_O_Å": [2.036, 2.042, 2.049]}, "charge_+1": {"change_in_formation_energy_meV": [359, 0, -350], "the_same_at_the_conduction_band_meV": [558, 0, -547], "mean_distance_from_Bi_to_its_6_nearest_O_Å": [2.136, 2.144, 2.151]}, "charge_0": {"change_in_formation_energy_meV": [409, 0, -400], "mean_distance_from_Bi_to_its_6_nearest_O_Å": [2.227, 2.234, 2.242]}, "(+2/+1)_above_the_valence_band_eV": [2.566, 2.537, 2.508], "(+1/0)_above_the_valence_band_eV": [2.843, 2.792, 2.742]}, "biaxial_strain_on_(0 0 1)": {"strain_%": [-2.0, -1.0, 0.0, 1.0, 2.0], "stress_GPa": [-13.01, -6.29, 0.0, 5.88, 11.37], "volume_change_per_unit_strain": 1.52, "band_gap_eV": [8.594, 8.408, 8.17, 7.843, 7.519], "rise_of_the_valence_top_beyond_its_mean_slope_meV": [222, 88, 0, -2, -6], "charge_+2": {"change_in_formation_energy_meV": [856, 375, 0, -193, -382], "the_same_at_the_conduction_band_meV": [1704, 851, 0, -847, -1684], "mean_distance_from_Bi_to_its_6_nearest_O_Å": [2.026, 2.034, 2.042, 2.05, 2.059]}, "charge_+1": {"change_in_formation_energy_meV": [979, 458, 0, -358, -705], "the_same_at_the_conduction_band_meV": [1403, 696, 0, -685, -1356], "mean_distance_from_Bi_to_its_6_nearest_O_Å": [2.126, 2.134, 2.144, 2.153, 2.163]}, "charge_0": {"change_in_formation_energy_meV": [1132, 557, 0, -539, -1059], "mean_distance_from_Bi_to_its_6_nearest_O_Å": [2.214, 2.224, 2.234, 2.244, 2.255]}, "(+2/+1)_above_the_valence_band_eV": [2.661, 2.621, 2.537, 2.373, 2.215], "(+1/0)_above_the_valence_band_eV": [2.946, 2.891, 2.792, 2.611, 2.438]}, "uniaxial_stress_along_[1 0 0]": {"strain_%": [-1.0, 0.0, 1.0], "stress_GPa": [-4.3, 0.0, 4.23], "volume_change_per_unit_strain": 0.53, "band_gap_eV": [8.242, 8.17, 8.053], "rise_of_the_valence_top_beyond_its_mean_slope_meV": [40, 0, 0], "charge_+2": {"change_in_formation_energy_meV": [149, 0, -69], "the_same_at_the_conduction_band_meV": [293, 0, -303], "mean_distance_from_Bi_to_its_6_nearest_O_Å": [2.04, 2.042, 2.045]}, "charge_+1": {"change_in_formation_energy_meV": [168, 0, -127], "the_same_at_the_conduction_band_meV": [240, 0, -244], "mean_distance_from_Bi_to_its_6_nearest_O_Å": [2.141, 2.144, 2.147]}, "charge_0": {"change_in_formation_energy_meV": [192, 0, -192], "mean_distance_from_Bi_to_its_6_nearest_O_Å": [2.231, 2.234, 2.238]}, "(+2/+1)_above_the_valence_band_eV": [2.556, 2.537, 2.479], "(+1/0)_above_the_valence_band_eV": [2.816, 2.792, 2.727]}}, "run_times": ["HSE06 relaxation and search for lower states of the perfect supercell, in the DFT code (190 atoms): 35 s on one H200.", "HSE06 relaxation and search for lower states, in the DFT code, 3 runs (190 atoms): 26 to 35 s each on one H100.", "HSE06 relaxations and searches for lower states under strain of the perfect supercell, in the DFT code (190 atoms): 43 s on one H100.", "HSE06 relaxations and searches for lower states under strain of the perfect supercell, in the DFT code, 2 runs (190 atoms): 41 to 74 s each on one H200.", "HSE06 relaxations and searches for lower states under strain, in the DFT code, 3 runs (190 atoms): 139 to 218 s each on one H100.", "DD-r²SCAN relaxation and search for lower states of the perfect supercell, in the DFT code (190 atoms): 36 s on one H200.", "DD-r²SCAN relaxation and search for lower states, in the DFT code, 3 runs (190 atoms): 34 to 43 s each on one H100.", "r²SCAN relaxation and search for lower states of the perfect supercell, in the DFT code (190 atoms): 118 s on 8 vCPUs (AMD EPYC).", "r²SCAN relaxation and search for lower states, in the DFT code, 3 runs (190 atoms): 124 to 1,307 s each on 8 vCPUs (AMD EPYC, Intel Xeon).", "r²SCAN relaxation and search for lower states of the perfect supercell, in the DFT code (380 atoms): 206 s on 16 vCPUs (AMD EPYC).", "r²SCAN relaxation and search for lower states, in the DFT code, 3 runs (380 atoms): 193 to 702 s each on 16 vCPUs (AMD EPYC)."]}